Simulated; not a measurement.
{"formula": "MnRu5Al6", "space_group": "Immm", "property": "Bader charges", "method": {"name": "r²SCAN, with Bader's analysis of the density", "program": "our DFT code", "known_error": "In our tests on over 100 crystals, our DFT code's and VASP's mean charges of an element differed by 0.01 e in the median, and by about 0.3 e at most, in perchlorates, where our DFT code's match a calculation with all the electrons."}, "notes": ["Sites are numbered by element in the order of the structure's list, and are given only where an element's atoms differ by 0.05 e or more.", "A Bader charge is not an oxidation state: in a salt it's usually smaller, and in an alloy it also counts how the atoms share the space.", "Our own script averages the atoms' charges, and gives any maximum of the density on a bond between two like atoms of a non-metal or metalloid to those atoms.", "Electrons between the atoms, as in an electride, count as an atom's unless the density has a maximum there.", "The remaining notes are on the crystal's structure and ground state.", "r²SCAN can give a metal moments that are too large, or that the real one lacks, and can choose the wrong order."], "structure": {"cell": {"a": 4.214, "b": 6.061, "c": 12.595}, "sites": [["Mn", "2a", 0, 0, 0], ["Ru", "2d", 0.5, 0, 0.5], ["Ru", "4i", 0, 0, 0.3305], ["Ru", "4j", 0.5, 0, 0.152], ["Al", "4h", 0, 0.2261, 0.5], ["Al", "8l", 0, 0.262, 0.1731]], "relaxed_in": "r²SCAN", "starting_structure": "a guess, made by putting other elements into another crystal's structure, and relaxing or resizing it with learned potentials"}, "values": {"mean_charges_e": {"Mn": 0.18, "Ru": -2.39, "Al": 1.96}, "charges_of_unlike_sites_e": {"Ru1": -2.5, "Ru2": -2.44, "Ru3": -2.29}, "mean_basin_volumes_Å3": {"Mn": 13.1, "Ru": 23.0, "Al": 5.5}}, "ground_state": {"method": "r²SCAN", "program": "our DFT code", "energy_above_hull_meV_per_atom": 0, "magnetic_order": "antiferromagnetic"}, "run_times": {"this_property": ["Our DFT code, r²SCAN single point with Bader charges (24 atoms, 256 k-points, spin-polarised): 53 s on 16 vCPUs (AMD EPYC)."]}}